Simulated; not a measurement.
{"series": "Diffusion of Ti along the Σ3 (112)[1-10] symmetric tilt boundary of metals", "what_changes": "the host", "about": "These values are gathered from the members' own records, and the series may have further members that aren't given here. A pair of members is compared in the methods that have both. The methods disagree on it if two put it in opposite orders, each by more than any stated margin, and it's otherwise too close to tell if one is within that margin. Signs are counted likewise. A percentage is null where the mean size is within the margin. Agreement between methods doesn't show that they're right.", "quantities": [{"quantity": "activation energy in the easiest direction, in eV", "methods_and_checks": ["r²SCAN forms and saddles in the DFT code, from a learned potential's search, with the other methods as single points on those structures, scaled to their own lattices. They're at 0 K, with one defect in a small periodic cell. Each activation energy counts from the lowest state in its own cell, so a boundary that binds the mover can have a higher one than the crystal and still carry more. H, B, C, N and O were made to travel only as interstitials. This sort missed its lab check, of activation energies in metals. Differences between guests in one metal were off by 0.41 eV, or 148% of their measured size. Differences between metals' self-diffusion were off by 0.50 eV, or 54% of their measured size. Most guests' measurements are of the triple product, which includes segregation, and were compared with the route's top over the guest in the perfect crystal. The median of three of our higher-energy boundaries stood for a polycrystal. Each was taken in its easiest direction, though a real polycrystal needs the harder ones too."], "members": [{"member": "Al (fcc)", "r²SCAN": 1.67, "PBEsol": 1.59, "RPBE": 1.47}, {"member": "Cu (fcc)", "r²SCAN": 1.32, "PBEsol": 1.41, "RPBE": 1.13}, {"member": "Mo (bcc)", "r²SCAN": 4.0, "PBEsol": 3.93, "RPBE": 3.63}, {"member": "Rh (fcc)", "r²SCAN": 2.64, "PBEsol": 2.82, "RPBE": 2.41}, {"member": "W (bcc)", "r²SCAN": 4.85, "PBEsol": 4.68, "RPBE": 4.38}, {"member": "Ir (fcc)", "r²SCAN": 3.45, "PBEsol": 3.67, "RPBE": 3.14}], "agreement": {"margin": 0.05, "all methods": {"on_each_member's_sign": {"agree": 6, "disagree": 0}, "on_each_pair's_order": {"agree": 15, "disagree": 0}}, "PBEsol against r²SCAN": {"on_each_member's_sign": {"agree": 6, "disagree": 0}, "on_each_pair's_order": {"agree": 15, "disagree": 0}, "mean_difference": 0.0283, "mean_absolute_difference_as_percent_of_the_mean_size": 4.5, "mean_absolute_difference_in_changes_between_members_as_percent_of_their_mean_size": 11.4}, "RPBE against r²SCAN": {"on_each_member's_sign": {"agree": 6, "disagree": 0}, "on_each_pair's_order": {"agree": 15, "disagree": 0}, "mean_difference": -0.295, "mean_absolute_difference_as_percent_of_the_mean_size": 9.9, "mean_absolute_difference_in_changes_between_members_as_percent_of_their_mean_size": 7.8}}}, {"quantity": "segregation energy of the lowest state, in eV (negative where it's bound)", "methods_and_checks": [{"for": ["Al (fcc)"], "about": "r²SCAN forms and saddles in the DFT code, from a learned potential's search, with the other methods as single points on those structures, scaled to their own lattices. They're at 0 K, with one defect in a small periodic cell. Each activation energy counts from the lowest state in its own cell, so a boundary that binds the mover can have a higher one than the crystal and still carry more. H, B, C, N and O were made to travel only as interstitials. This sort missed its lab check, of activation energies in metals. Differences between guests in one metal were off by 0.41 eV, or 148% of their measured size. Differences between metals' self-diffusion were off by 0.50 eV, or 54% of their measured size. Most guests' measurements are of the triple product, which includes segregation, and were compared with the route's top over the guest in the perfect crystal. The median of three of our higher-energy boundaries stood for a polycrystal. Each was taken in its easiest direction, though a real polycrystal needs the harder ones too. The perfect crystal's energy, from which a segregation energy counts, is corrected to a cell of 256 sites, by r²SCAN's change there, in every method. Ti in Al still feels its images in these cells. "}, {"for": ["Cu (fcc)", "Mo (bcc)", "Rh (fcc)", "W (bcc)", "Ir (fcc)"], "about": "r²SCAN forms and saddles in the DFT code, from a learned potential's search, with the other methods as single points on those structures, scaled to their own lattices. They're at 0 K, with one defect in a small periodic cell. Each activation energy counts from the lowest state in its own cell, so a boundary that binds the mover can have a higher one than the crystal and still carry more. H, B, C, N and O were made to travel only as interstitials. This sort missed its lab check, of activation energies in metals. Differences between guests in one metal were off by 0.41 eV, or 148% of their measured size. Differences between metals' self-diffusion were off by 0.50 eV, or 54% of their measured size. Most guests' measurements are of the triple product, which includes segregation, and were compared with the route's top over the guest in the perfect crystal. The median of three of our higher-energy boundaries stood for a polycrystal. Each was taken in its easiest direction, though a real polycrystal needs the harder ones too."}], "members": [{"member": "Al (fcc)", "r²SCAN": -0.19, "PBEsol": -0.09, "RPBE": -0.09}, {"member": "Cu (fcc)", "r²SCAN": -0.19, "PBEsol": -0.2, "RPBE": -0.16}, {"member": "Mo (bcc)", "r²SCAN": 0.12, "PBEsol": 0.11, "RPBE": 0.11}, {"member": "Rh (fcc)", "r²SCAN": -0.09, "PBEsol": -0.09, "RPBE": -0.08}, {"member": "W (bcc)", "r²SCAN": 0.14, "PBEsol": 0.14, "RPBE": 0.14}, {"member": "Ir (fcc)", "r²SCAN": -0.08, "PBEsol": -0.07, "RPBE": -0.07}], "agreement": {"margin": 0.05, "all methods": {"on_each_member's_sign": {"agree": 6, "disagree": 0}, "on_each_pair's_order": {"agree": 10, "disagree": 0, "too_close_to_tell": 5}}, "PBEsol against r²SCAN": {"on_each_member's_sign": {"agree": 6, "disagree": 0}, "on_each_pair's_order": {"agree": 10, "disagree": 0, "too_close_to_tell": 5}, "mean_difference": 0.015, "mean_absolute_difference_as_percent_of_the_mean_size": 16.0, "mean_absolute_difference_in_changes_between_members_as_percent_of_their_mean_size": 23.6}, "RPBE against r²SCAN": {"on_each_member's_sign": {"agree": 6, "disagree": 0}, "on_each_pair's_order": {"agree": 10, "disagree": 0, "too_close_to_tell": 5}, "mean_difference": 0.0233, "mean_absolute_difference_as_percent_of_the_mean_size": 19.8, "mean_absolute_difference_in_changes_between_members_as_percent_of_their_mean_size": 24.7}}}, {"quantity": "activation energy in the easiest direction less the perfect crystal's, in eV", "methods_and_checks": ["r²SCAN forms and saddles in the DFT code, from a learned potential's search, with the other methods as single points on those structures, scaled to their own lattices. They're at 0 K, with one defect in a small periodic cell. Each activation energy counts from the lowest state in its own cell, so a boundary that binds the mover can have a higher one than the crystal and still carry more. H, B, C, N and O were made to travel only as interstitials. This sort missed its lab check, of activation energies in metals. Differences between guests in one metal were off by 0.41 eV, or 148% of their measured size. Differences between metals' self-diffusion were off by 0.50 eV, or 54% of their measured size. Most guests' measurements are of the triple product, which includes segregation, and were compared with the route's top over the guest in the perfect crystal. The median of three of our higher-energy boundaries stood for a polycrystal. Each was taken in its easiest direction, though a real polycrystal needs the harder ones too."], "members": [{"member": "Al (fcc)", "r²SCAN": -0.65, "PBEsol": -0.67, "RPBE": -0.59}, {"member": "Cu (fcc)", "r²SCAN": -0.55, "PBEsol": -0.57, "RPBE": -0.48}, {"member": "Mo (bcc)", "r²SCAN": -0.56, "PBEsol": -0.45, "RPBE": -0.46}, {"member": "Rh (fcc)", "r²SCAN": -1.09, "PBEsol": -1.25, "RPBE": -1.05}, {"member": "W (bcc)", "r²SCAN": -0.72, "PBEsol": -0.61, "RPBE": -0.6}, {"member": "Ir (fcc)", "r²SCAN": -0.98, "PBEsol": -1.12, "RPBE": -1.02}], "agreement": {"margin": 0.05, "all methods": {"on_each_member's_sign": {"agree": 6, "disagree": 0}, "on_each_pair's_order": {"agree": 11, "disagree": 1, "too_close_to_tell": 3}}, "PBEsol against r²SCAN": {"on_each_member's_sign": {"agree": 6, "disagree": 0}, "on_each_pair's_order": {"agree": 12, "disagree": 1, "too_close_to_tell": 2}, "mean_difference": -0.02, "mean_absolute_difference_as_percent_of_the_mean_size": 12.3, "mean_absolute_difference_in_changes_between_members_as_percent_of_their_mean_size": 52.1}, "RPBE against r²SCAN": {"on_each_member's_sign": {"agree": 6, "disagree": 0}, "on_each_pair's_order": {"agree": 12, "disagree": 0, "too_close_to_tell": 3}, "mean_difference": 0.0583, "mean_absolute_difference_as_percent_of_the_mean_size": 9.5, "mean_absolute_difference_in_changes_between_members_as_percent_of_their_mean_size": 24.6}}}, {"quantity": "activation energy of that mover's dilute flux in the easiest direction less the perfect crystal's, in eV (with the segregation energy counted)", "methods_and_checks": [{"for": ["Al (fcc)"], "about": "r²SCAN forms and saddles in the DFT code, from a learned potential's search, with the other methods as single points on those structures, scaled to their own lattices. They're at 0 K, with one defect in a small periodic cell. Each activation energy counts from the lowest state in its own cell, so a boundary that binds the mover can have a higher one than the crystal and still carry more. H, B, C, N and O were made to travel only as interstitials. This sort missed its lab check, of activation energies in metals. Differences between guests in one metal were off by 0.41 eV, or 148% of their measured size. Differences between metals' self-diffusion were off by 0.50 eV, or 54% of their measured size. Most guests' measurements are of the triple product, which includes segregation, and were compared with the route's top over the guest in the perfect crystal. The median of three of our higher-energy boundaries stood for a polycrystal. Each was taken in its easiest direction, though a real polycrystal needs the harder ones too. The perfect crystal's energy, from which a segregation energy counts, is corrected to a cell of 256 sites, by r²SCAN's change there, in every method. Ti in Al still feels its images in these cells. "}, {"for": ["Cu (fcc)", "Mo (bcc)", "Rh (fcc)", "W (bcc)", "Ir (fcc)"], "about": "r²SCAN forms and saddles in the DFT code, from a learned potential's search, with the other methods as single points on those structures, scaled to their own lattices. They're at 0 K, with one defect in a small periodic cell. Each activation energy counts from the lowest state in its own cell, so a boundary that binds the mover can have a higher one than the crystal and still carry more. H, B, C, N and O were made to travel only as interstitials. This sort missed its lab check, of activation energies in metals. Differences between guests in one metal were off by 0.41 eV, or 148% of their measured size. Differences between metals' self-diffusion were off by 0.50 eV, or 54% of their measured size. Most guests' measurements are of the triple product, which includes segregation, and were compared with the route's top over the guest in the perfect crystal. The median of three of our higher-energy boundaries stood for a polycrystal. Each was taken in its easiest direction, though a real polycrystal needs the harder ones too."}], "members": [{"member": "Al (fcc)", "r²SCAN": -0.84, "PBEsol": -0.76, "RPBE": -0.68}, {"member": "Cu (fcc)", "r²SCAN": -0.74, "PBEsol": -0.76, "RPBE": -0.64}, {"member": "Mo (bcc)", "r²SCAN": -0.44, "PBEsol": -0.34, "RPBE": -0.35}, {"member": "Rh (fcc)", "r²SCAN": -1.18, "PBEsol": -1.34, "RPBE": -1.14}, {"member": "W (bcc)", "r²SCAN": -0.58, "PBEsol": -0.47, "RPBE": -0.45}, {"member": "Ir (fcc)", "r²SCAN": -1.06, "PBEsol": -1.19, "RPBE": -1.09}], "agreement": {"margin": 0.05, "all methods": {"on_each_member's_sign": {"agree": 6, "disagree": 0}, "on_each_pair's_order": {"agree": 13, "disagree": 0, "too_close_to_tell": 2}}, "PBEsol against r²SCAN": {"on_each_member's_sign": {"agree": 6, "disagree": 0}, "on_each_pair's_order": {"agree": 14, "disagree": 0, "too_close_to_tell": 1}, "mean_difference": -0.00333, "mean_absolute_difference_as_percent_of_the_mean_size": 12.4, "mean_absolute_difference_in_changes_between_members_as_percent_of_their_mean_size": 40.8}, "RPBE against r²SCAN": {"on_each_member's_sign": {"agree": 6, "disagree": 0}, "on_each_pair's_order": {"agree": 13, "disagree": 0, "too_close_to_tell": 2}, "mean_difference": 0.0817, "mean_absolute_difference_as_percent_of_the_mean_size": 11.4, "mean_absolute_difference_in_changes_between_members_as_percent_of_their_mean_size": 23.5}}}]}